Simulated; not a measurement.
{"property": "migration barrier, by several methods", "host": "C", "host_structure": "diamond-cubic", "defect": "interstitial Co", "charge": 0, "unpaired_electrons": 1, "definition": "The highest point of the lowest path that was found on which the guest can travel without end in at least one direction, counted from the defect's lowest form (a form is a relaxed local minimum), at a fixed charge and spin. As for diffusion in equilibrium, the path needn't pass through that form, though a guest that starts there has to get out of it first. The guest may take a host atom's site while that atom stays beside it (within 3.3 Å for the lowest form, unless the path has a lower one, and about 4.7 Å on the way, or 0.3 Å more in the larger cell). It leaves out the energy to form the defect, and any trapping at others. That path is r²SCAN's, for travel in all three dimensions. A rough first look in r²SCAN tried the charges +3, +2, +1 and 0. This one was taken as the lowest of those over part of the gap. It needn't be the stable one at a given Fermi level.", "in_every_method": "The structures are r²SCAN's, in fixed supercells on the host's r²SCAN lattice, and the other methods' values are at those. A method shares the doubts of those that it builds on. There is no zero-point, thermal or spin–orbit term, and the two functionals have no added dispersion term. The number of unpaired electrons is held.", "check_against_measurements": "The measured barriers were of guests and vacancies, mostly in silicon, all under 2.1 eV, and none of a halogen. RPA+ and CCSD(T) came no nearer than r²SCAN. The search can miss a lower form or path, which no later method would mend, and a measured barrier can include trapping or be along a harder direction.", "methods": [{"method": "r²SCAN", "program": "dft", "how": "Plane-wave PAW DFT, on the host's r²SCAN lattice, with the supercell fixed and all atoms free. Forms were relaxed from many starts and joined by climbing-image elastic bands, in r²SCAN at 420 eV, in 128 sites with one mean-value k-point. The search then went on from its low forms and hops in 432 sites with the Γ point. In all it took 68 relaxations and 67 bands in r²SCAN. r²SCAN's barrier is from single points on the deciding structures, at 520 eV with one mean-value k-point. Those runs were made earlier, and aren't among the times below.", "known_error": "It missed 20 measured barriers in covalent semiconductors by 0.11 eV on average (at worst 0.75 too low).", "barrier_eV": 0.4}, {"method": "HSE06", "program": "dft", "how": "r²SCAN's value, plus the change from r²SCAN to HSE06 in self-consistent single points, in 128 sites at 520 eV with one mean-value k-point.", "known_error": "It missed 20 measured barriers in covalent semiconductors by 0.14 eV on average (at worst 0.76 too low).", "barrier_eV": 0.51}, {"method": "RPA+ on r²SCAN's orbitals", "program": "dft", "how": "r²SCAN's value, plus the change from r²SCAN to exact exchange with random-phase correlation and a local short-range correction, evaluated once on r²SCAN's orbitals. That is for the whole cell of 128 sites at 500 eV, without the cores' correlation, at the one k-point (½, ½, 0).", "known_error": "It missed 19 measured barriers in covalent semiconductors by 0.11 eV on average (at worst 0.78 too low). Another k-point moved its change by up to 0.24 eV in a test with a small gap, and by 0.03 or less in four others.", "barrier_eV": 0.36, "each_run_with_its_scf": ["22.5 minutes on 32 vCPUs, with 29 GiB", "28.6 minutes on 32 vCPUs, with 30 GiB"]}, {"method": "RPA+ on HSE06's orbitals", "program": "dft", "how": "HSE06's value, plus the change from HSE06 to exact exchange with random-phase correlation and a local short-range correction, evaluated once on HSE06's orbitals. That is for the whole cell of 128 sites at 500 eV, without the cores' correlation, at the one k-point (½, ½, 0).", "known_error": "It missed 20 measured barriers in covalent semiconductors by 0.11 eV on average (at worst 0.77 too low). Other k-points moved its change by up to 0.05 eV in five hops in Si and Ge.", "barrier_eV": 0.43, "each_run_with_its_scf": ["28.4 minutes on 32 vCPUs, with 37 GiB", "30.1 minutes on 32 vCPUs, with 37 GiB"]}, {"method": "CCSD(T) embedded in RPA+", "program": "dft", "how": "The value in RPA+ on HSE06's orbitals, plus the change when coupled cluster with singles, doubles and perturbative triples replaces it for 53 electrons on and around 1 Co and 6 C, in the same cell and at the same k-point. It keeps about 8 to 11 virtual natural orbitals for each occupied one, with an MP2 correction for more. The rest of the crystal stays in RPA+.", "known_error": "It missed 20 measured barriers in covalent semiconductors by 0.11 eV on average (at worst 0.73 too low). A larger region or more virtual orbitals moved it by up to 0.03 eV in five simple closed-shell hops.", "barrier_eV": 0.41, "each_run_with_its_scf_and_rpa": ["66.1 minutes on 60 vCPUs, with 78 GiB", "68.2 minutes on 60 vCPUs, with 76 GiB"]}], "warnings_in_those_runs": {"correlation_precision": "With these settings, the correlated method runs partly below double precision."}, "structures": {"about": "r²SCAN's places in the smaller cell, in Å, of the atoms near the change, at the minimum and then at the saddle, where like atoms are paired by nearness. The saddle needn't lie beside the minimum, so the arrows needn't show a single hop, and an atom's periodic image may be nearer to the guest than the place that is shown. A star marks CCSD(T)'s region.", "unit_cell_ang": [[3.56, 0.0, 0.0], [0.0, 3.56, 0.0], [0.0, 0.0, 3.56]], "supercell_ang": [[0.0, 7.12, 7.12], [7.12, 0.0, 7.12], [7.12, 7.12, 0.0]], "atoms": ["Co* 0.00 0.00 0.00 → -0.04 -0.13 -0.32", "C* 0.68 0.36 -1.57 → 0.77 0.38 -1.66", "C* 1.58 -0.37 -0.67 → 1.61 -0.35 -0.69", "C* 0.37 -1.58 0.67 → 0.31 -1.54 0.64", "C* -0.67 1.57 -0.37 → -0.63 1.51 -0.32", "C* -1.57 0.67 0.37 → -1.50 0.55 0.50", "C* -0.36 -0.67 1.57 → -0.47 -0.54 1.48", "C -1.31 -1.31 -1.31 → -1.34 -1.35 -1.30", "C -0.39 -0.46 -2.29 → -0.36 -0.45 -2.31", "C -0.46 -2.29 -0.39 → -0.49 -2.31 -0.39", "C -2.29 -0.39 -0.46 → -2.29 -0.43 -0.43", "C 1.31 1.31 1.31 → 1.32 1.32 1.31", "C 0.39 2.29 0.46 → 0.41 2.26 0.47", "C 2.29 0.46 0.39 → 2.28 0.46 0.40", "C 0.46 0.39 2.29 → 0.45 0.42 2.25", "C 2.29 -1.39 -1.38 → 2.31 -1.38 -1.38", "C -1.37 2.28 -1.39 → -1.37 2.26 -1.34", "C 1.38 1.38 -2.29 → 1.41 1.42 -2.33", "C -2.28 1.37 1.39 → -2.28 1.36 1.40", "C -1.38 -1.38 2.29 → -1.38 -1.36 2.28", "C 1.39 -2.29 1.38 → 1.35 -2.26 1.36", "C -1.32 0.45 -3.12 → -1.31 0.45 -3.12", "C 0.46 -1.36 -3.15 → 0.47 -1.37 -3.15", "C 1.34 -2.25 -2.23 → 1.35 -2.24 -2.23", "C 0.45 -3.12 -1.32 → 0.45 -3.12 -1.32", "C -2.23 1.34 -2.24 → -2.22 1.33 -2.22"]}, "run_times": ["r²SCAN single point, in the DFT code, 2 runs (129 atoms): 11 to 12 s each on 16 vCPUs (AMD EPYC).", "HSE06 single point, in the DFT code, 2 runs (129 atoms): 75 to 77 s each on 16 vCPUs (AMD EPYC).", "RPA+ single point on r²SCAN's orbitals, in the DFT code, 2 runs (129 atoms): 1,354 to 1,720 s each on 32 vCPUs (AMD EPYC, Intel Xeon).", "RPA+ single point on HSE06's orbitals, in the DFT code, 2 runs (129 atoms): 1,702 to 1,811 s each on 32 vCPUs (AMD EPYC).", "CCSD(T) within RPA+ single point on HSE06's orbitals, in the DFT code, 2 runs (129 atoms): 3,965 to 4,091 s each on 60 vCPUs (Intel Xeon)."]}